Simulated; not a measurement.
{"property": "how strain changes a point defect's energies", "host": "rutile SnO2", "formula": "SnO2", "defect": "Cu on a site of Sn", "symbol": "Cu_Sn", "method": "Plane-wave PAW DFT, in a supercell of 120 sites with one k-point away from Γ, Gaussian smearing of 0.01 eV and no symmetry, at 0 K and without vibrations, dispersion or spin–orbit coupling. Each charge starts from its own lowest site, structure and spin, which a search of many sites, rebonded shapes and random moves had found in r²SCAN and HSE06, without strain. HSE06 relaxed the atoms to 0.005 eV/Å without strain, and to 0.01 at each strain of the series. DD-r²SCAN, r²SCAN and HSEsol each moved the atoms again, without strain. Each method has its own lattice and elastic constants, and its cutoff's middle is 510 eV in HSE06, 570 eV in DD-r²SCAN, 570 eV in r²SCAN and 570 eV in HSEsol. DD-r²SCAN is a dielectric-dependent global hybrid on r²SCAN, whose 24.3% of exact exchange is the inverse of r²SCAN's optical permittivity. G₀W₀ gives only the slope of the host's gap, on r²SCAN's orbitals and lattice and among 4×4×4 k-points, and warned that its gap or screening isn't converged. Each relaxed cell was searched for lower electronic states, with an open shell's net spin held. A strained one starts from the unstrained structure and magnetic order, so another form may come lower under strain. Dipoles come from the stress less the perfect supercell's, averaged over the defect's own symmetry. Charged formation energies have Kumagai and Oba's correction, with r²SCAN's static permittivity and its slope in the strain. Their dipoles take the band edge's own slope, in place of the program's estimated offset.", "known_error": "Against measurements, and as a share of their mean size, HSE06 missed the volumes of 12 dopants in Si, Ge, GaAs and diamond by 20% on average, the pressure shifts of 16 levels in Si, Ge, GaAs and InP by 19%, and the traceless dipoles of 6 defects in Si and diamond by 26%, with every clear sign right. Most of those levels' shifts are largely the band's own. No other host was checked, and so no oxide or nitride.", "definitions": "Strain and stress are positive in tension. The conventional cell's a lies along x and its b in the plane of x and y, and tensors are listed as xx, yy, zz, yz, xz and xy. The elastic dipole is minus the formation energy's slope in the strain, with the atoms' chemical potentials fixed. The relaxation volume is that energy's slope in the pressure, where 1 Å³ is 6.24 meV/GPa. It's the crystal's change of volume at a fixed number of sites. An atom's listed neighbours are only its nearest, and may leave out bonds that are over about a tenth longer. A charged defect's values depend on where its electrons go, and have the Fermi level tied to the valence band's top unless they name the conduction band. Where a strain splits either edge, dipoles and slopes take its mean, while the series takes the highest valence state and the lowest conduction one. Under biaxial strain the crystal is a film on the named plane with a free face, and under uniaxial stress a bar along the named direction with free sides, both by linear elasticity. The values hold only for the printed form and its copies under the host's symmetry. Any form on an unlike site or along an unlike bond wasn't strained, though it can lie close in energy and have slopes of the other sign.", "notes": ["At the charge 0: Another spin lay close in the search, so the spin is uncertain.", "By the search it can also take the charge -2, at which it wasn't strained.", "All the methods share a supercell and k-point that needn't have the host's symmetry. Where an unpaired electron has nearly equal orbitals to choose from, that can pick one or turn the dipole.", "r²SCAN has no value for the charge +1, since a carrier spread over the supercell."], "host_crystal": {"space_group": "P4_2/mnm", "a_b_c_Å": {"HSE06": [4.755, 4.755, 3.188], "DD-r²SCAN": [4.721, 4.721, 3.172], "r²SCAN": [4.76, 4.76, 3.201], "HSEsol": [4.718, 4.718, 3.172]}, "volume_per_atom_Å3": {"HSE06": 12.01, "DD-r²SCAN": 11.78, "r²SCAN": 12.08, "HSEsol": 11.77}, "bulk_modulus_GPa": {"HSE06": 206, "DD-r²SCAN": 227, "r²SCAN": 203, "HSEsol": 220}, "elastic_constants_in_HSE06_GPa": {"C11": 259, "C12": 173, "C13": 155, "C33": 454, "C44": 101, "C66": 206}, "band_gap_eV": {"HSE06": 2.94, "DD-r²SCAN": 4.32, "r²SCAN": 1.78, "HSEsol": 3.08}, "gap_under_pressure_meV_per_GPa": {"HSE06": 55.0, "DD-r²SCAN": 53.7, "r²SCAN": 53.5, "HSEsol": 53.4, "G₀W₀": 69.0}, "dipole_to_add_per_unit_charge_for_the_conduction_band_in_HSE06_eV": [10.5, 10.5, 15.2, 0.0, 0.0, 0.0]}, "states": [{"charge": 1, "net_spin_μB": 4, "structure_in_HSE06": {"point_group_within_0.04_Å": "mm2", "in_words": "One Cu has 6 O at 1.95 to 2.05 Å, and lies on a site of Sn, which in the perfect crystal has 6 neighbours at a mean 2.06 Å. The largest moments, in μB, are 1.12 on Cu, 0.94 on O, 0.94 on O and 0.18 on O.", "nearest_atoms_Å": ["Cu 0.00 0.00 0.00", "O 0.83 -0.82 -1.56", "O 0.83 -0.82 1.56", "O -1.51 -1.29 0.00", "O 1.28 1.53 0.00", "O -0.99 0.99 1.49", "O -0.99 0.99 -1.50"]}, "Bader_charges_and_volumes_in_HSE06": "Cu +1.57 e and 7.8 Å³; the perfect host's O -1.32 e and 13.1 Å³; the perfect host's Sn +2.64 e and 9.8 Å³", "elastic_dipole_eV": {"HSE06": [-2.0, -2.0, -5.5, 0.0, 0.0, -8.3], "DD-r²SCAN": [-2.7, -2.7, -6.4, 0.0, 0.0, -9.2], "HSEsol": [-3.0, -3.0, -6.5, 0.0, 0.0, -7.8]}, "relaxation_volume_Å3": {"HSE06": -2.0, "DD-r²SCAN": -2.4, "HSEsol": -2.7}, "relaxation_volume_with_the_Fermi_level_at_the_conduction_band_Å3": {"HSE06": 6.8, "DD-r²SCAN": 6.3, "HSEsol": 5.9}, "slopes_of_the_formation_energy": {"meV_per_%_of_biaxial_strain": {"(0 0 1)": {"HSE06": 3, "DD-r²SCAN": 9, "HSEsol": 15}}, "meV_per_%_of_strain_under_uniaxial_stress": {"[1 0 0]": {"HSE06": 1, "DD-r²SCAN": 2, "HSEsol": 3}}}}, {"charge": 0, "net_spin_μB": 3, "structure_in_HSE06": {"point_group_within_0.04_Å": "mm2", "in_words": "One Cu has 6 O at 1.92 to 2.08 Å, and lies on a site of Sn, which in the perfect crystal has 6 neighbours at a mean 2.06 Å. The largest moments, in μB, are 1.12 on Cu, 0.91 on O, 0.15 on O and 0.15 on O.", "nearest_atoms_Å": ["Cu 0.00 0.00 0.00", "O 1.36 1.35 0.00", "O -1.00 0.81 1.54", "O 0.81 -0.99 -1.54", "O 0.81 -0.99 1.54", "O -1.00 0.81 -1.54", "O -1.47 -1.47 0.00"]}, "Bader_charges_and_volumes_in_HSE06": "Cu +1.58 e and 7.8 Å³", "elastic_dipole_eV": {"HSE06": [-5.1, -5.1, -5.7, 0.0, 0.0, 4.1], "DD-r²SCAN": [-5.7, -5.7, -6.8, 0.0, 0.0, 4.5], "r²SCAN": [-5.3, -5.3, -8.1, 0.0, 0.0, 0.3], "HSEsol": [-6.0, -6.0, -6.7, 0.0, 0.0, 3.7]}, "relaxation_volume_Å3": {"HSE06": -4.0, "DD-r²SCAN": -4.2, "r²SCAN": -4.6, "HSEsol": -4.4}, "slopes_of_the_formation_energy": {"meV_per_%_of_biaxial_strain": {"(0 0 1)": {"HSE06": 62, "DD-r²SCAN": 68, "r²SCAN": 50, "HSEsol": 72}}, "meV_per_%_of_strain_under_uniaxial_stress": {"[1 0 0]": {"HSE06": 13, "DD-r²SCAN": 14, "r²SCAN": 10, "HSEsol": 14}}}}, {"charge": -1, "net_spin_μB": 2, "structure_in_HSE06": {"point_group_within_0.04_Å": "mmm", "in_words": "One Cu has 6 O at 2.01 Å, and lies on a site of Sn, which in the perfect crystal has 6 neighbours at a mean 2.06 Å. The largest moments, in μB, are 1.12 on Cu, 0.13 on O, 0.13 on O and 0.13 on O.", "nearest_atoms_Å": ["Cu 0.00 0.00 0.00", "O -1.43 -1.42 0.00", "O -0.90 0.91 1.55", "O 0.90 -0.91 -1.55", "O 0.90 -0.91 1.55", "O 1.43 1.42 0.00", "O -0.90 0.91 -1.55"]}, "Bader_charges_and_volumes_in_HSE06": "Cu +1.59 e and 7.9 Å³", "elastic_dipole_eV": {"HSE06": [-5.2, -5.2, -8.0, 0.0, 0.0, 0.5], "DD-r²SCAN": [-6.1, -6.1, -9.4, 0.0, 0.0, 0.4], "r²SCAN": [-4.9, -4.9, -7.6, 0.0, 0.0, 0.4], "HSEsol": [-5.9, -5.9, -9.0, 0.0, 0.0, 0.4]}, "relaxation_volume_Å3": {"HSE06": -4.4, "DD-r²SCAN": -4.7, "r²SCAN": -4.3, "HSEsol": -4.7}, "relaxation_volume_with_the_Fermi_level_at_the_conduction_band_Å3": {"HSE06": -13.2, "DD-r²SCAN": -13.3, "r²SCAN": -12.9, "HSEsol": -13.3}, "slopes_of_the_formation_energy": {"meV_per_%_of_biaxial_strain": {"(0 0 1)": {"HSE06": 49, "DD-r²SCAN": 56, "r²SCAN": 46, "HSEsol": 56}}, "meV_per_%_of_strain_under_uniaxial_stress": {"[1 0 0]": {"HSE06": 10, "DD-r²SCAN": 11, "r²SCAN": 9, "HSEsol": 11}}}}], "levels": [{"transition": "(+1/0)", "above_the_valence_band_eV": {"HSE06": 0.39, "DD-r²SCAN": 1.01, "HSEsol": 0.3}, "growth_of_its_distance_from_the_valence_band_meV_per_GPa": {"HSE06": -12, "DD-r²SCAN": -11, "HSEsol": -11}, "growth_of_its_distance_from_the_conduction_band_meV_per_GPa": {"HSE06": 67, "DD-r²SCAN": 65, "HSEsol": 64}}, {"transition": "(0/-1)", "above_the_valence_band_eV": {"HSE06": 0.75, "DD-r²SCAN": 1.4, "r²SCAN": 0.19, "HSEsol": 0.69}, "growth_of_its_distance_from_the_valence_band_meV_per_GPa": {"HSE06": -2, "DD-r²SCAN": -3, "r²SCAN": 2, "HSEsol": -2}, "growth_of_its_distance_from_the_conduction_band_meV_per_GPa": {"HSE06": 57, "DD-r²SCAN": 57, "r²SCAN": 52, "HSEsol": 55}}], "agreement_of_the_methods": "Each of the defect's volumes and slopes has 3 to 4 methods. Of the 13 that aren't close to zero, they agree on every sign, and their range is a median 13% of the largest size. They agree on the order of the charges' volumes.", "series_in_HSE06": {"hydrostatic_pressure": {"volume_change_%": [-1.5, 0.0, 1.5], "pressure_GPa": [3.22, 0.0, -2.96], "band_gap_eV": [3.117, 2.944, 2.778], "charge_+1": {"change_in_formation_energy_meV": [-44, 0, 33], "the_same_at_the_conduction_band_meV": [129, 0, -134], "mean_distance_from_Cu_to_its_6_nearest_O_Å": [1.983, 1.996, 2.01]}, "charge_0": {"change_in_formation_energy_meV": [-83, 0, 73], "mean_distance_from_Cu_to_its_6_nearest_O_Å": [1.987, 2.001, 2.015]}, "charge_-1": {"change_in_formation_energy_meV": [-90, 0, 80], "mean_distance_from_Cu_to_its_6_nearest_O_Å": [1.999, 2.013, 2.027]}, "(+1/0)_above_the_valence_band_eV": [0.355, 0.394, 0.434], "(0/-1)_above_the_valence_band_eV": [0.746, 0.753, 0.761]}, "biaxial_strain_on_(0 0 1)": {"strain_%": [-2.0, -1.0, 0.0, 1.0, 2.0], "stress_GPa": [-6.99, -3.38, 0.0, 3.14, 6.02], "volume_change_per_unit_strain": 1.32, "band_gap_eV": [3.184, 3.058, 2.944, 2.844, 2.76], "rise_of_the_valence_top_beyond_its_mean_slope_meV": [-8, -2, 0, -2, -9], "charge_+1": {"change_in_formation_energy_meV": [-35, -9, 0, -7, -32], "the_same_at_the_conduction_band_meV": [205, 105, 0, -108, -216], "mean_distance_from_Cu_to_its_6_nearest_O_Å": [1.978, 1.987, 1.996, 2.005, 2.014]}, "charge_0": {"change_in_formation_energy_meV": [-149, -68, 0, 56, 100], "mean_distance_from_Cu_to_its_6_nearest_O_Å": [1.981, 1.991, 2.001, 2.011, 2.022]}, "charge_-1": {"change_in_formation_energy_meV": [-118, -54, 0, 44, 78], "mean_distance_from_Cu_to_its_6_nearest_O_Å": [1.993, 2.003, 2.013, 2.022, 2.032]}, "(+1/0)_above_the_valence_band_eV": [0.279, 0.334, 0.394, 0.458, 0.526], "(0/-1)_above_the_valence_band_eV": [0.784, 0.768, 0.753, 0.74, 0.731]}, "uniaxial_stress_along_[1 0 0]": {"strain_%": [-1.0, 0.0, 1.0], "stress_GPa": [-1.34, 0.0, 1.36], "volume_change_per_unit_strain": 0.27, "band_gap_eV": [2.968, 2.944, 2.923], "charge_+1": {"change_in_formation_energy_meV": [-6, 0, -4], "the_same_at_the_conduction_band_meV": [18, 0, -25], "mean_distance_from_Cu_to_its_6_nearest_O_Å": [1.995, 1.996, 1.998]}, "charge_0": {"change_in_formation_energy_meV": [-14, 0, 12], "mean_distance_from_Cu_to_its_6_nearest_O_Å": [1.999, 2.001, 2.003]}, "charge_-1": {"change_in_formation_energy_meV": [-8, 0, 12], "mean_distance_from_Cu_to_its_6_nearest_O_Å": [2.011, 2.013, 2.015]}, "(+1/0)_above_the_valence_band_eV": [0.386, 0.394, 0.409], "(0/-1)_above_the_valence_band_eV": [0.759, 0.753, 0.753]}}, "run_times": ["HSE06 relaxation and search for lower states of the perfect supercell, in the DFT code (120 atoms): 27 s on one H200.", "HSE06 relaxation and search for lower states, in the DFT code, 3 runs (120 atoms): 2,869 to 6,453 s each on 8 vCPUs (AMD EPYC 9755, Intel Xeon).", "HSE06 relaxations and searches for lower states under strain of the perfect supercell, in the DFT code, 2 runs (120 atoms): 42 to 43 s each on one H200.", "HSE06 relaxations and searches for lower states under strain of the perfect supercell, in the DFT code (120 atoms): 67 s on one H100.", "HSE06 relaxations and searches for lower states under strain, in the DFT code, 3 runs (120 atoms): 11,744 to 12,002 s each on 8 vCPUs (Intel Xeon).", "DD-r²SCAN relaxation and search for lower states of the perfect supercell, in the DFT code (120 atoms): 31 s on one H200.", "DD-r²SCAN relaxation and search for lower states, in the DFT code, 3 runs (120 atoms): 57 to 66 s each on one H100.", "r²SCAN relaxation and search for lower states of the perfect supercell, in the DFT code (120 atoms): 69 s on 8 vCPUs (AMD EPYC).", "r²SCAN relaxation and search for lower states, in the DFT code, 3 runs (120 atoms): 209 to 467 s each on 8 vCPUs (Intel Xeon).", "HSEsol relaxation and search for lower states of the perfect supercell, in the DFT code (120 atoms): 30 s on one H200.", "HSEsol relaxation and search for lower states, in the DFT code, 3 runs (120 atoms): 45 to 81 s each on one H100."]}